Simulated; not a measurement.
{"series": "Wet etching by HF with H₃O⁺, with 3 further water molecules: Si–H, with H or SiH₃ on the centre", "what_changes": "the number of SiH₃ groups on the centre", "about": "These values are gathered from the members' own records, and the series may have further members that aren't given here. A pair of members is compared in the methods that have both. The methods disagree on it if two put it in opposite orders, each by more than any stated margin, and it's otherwise too close to tell if one is within that margin. Signs are counted likewise. A percentage is null where the mean size is within the margin. Agreement between methods doesn't show that they're right.", "quantities": [{"quantity": "the free-energy barrier at 25 °C, in kJ/mol, as the largest rise from the separate reactants, their complex or an intermediate", "methods_and_checks": ["Each cluster is a free molecule, whose name gives the bond that breaks after a dash, or as atoms 1 and 2 of its SMILES, and one step's rate isn't a film's etch rate. The functionals' values are def2-TZVPD single points by PySCF 2.15.1, in SMD water unless another continuum is named, on B3LYP-D4's structures, which a learned potential proposed, and with B3LYP-D4's vibrations. Any CCSD(T) is Psi4 1.11's DLPNO, with MP2's correction to the basis limit and ωB97M-V's solvation. The separate reactants are the cluster alone, and the etchant with its waters, each at 1 mol/L but for water, which is pure. Every method's barrier is along the path whose top is the lowest found by ωB97M-V, though it may start from a minimum beside that path, and every method's highest free energy is on that same path, which needn't be the lowest by the other methods. These calculations missed their check against measurements. ωB97M-V's barriers are 13 kJ/mol (17%) off on average for molecules in water, and order 49 of 53 clearly different pairs rightly, but its differences are about as far off as the measured ones are large. Against films' etch rates it's 27 kJ/mol (30%) off for Si, Ge and their compounds, and 44 (54%) too low for metals' oxides. It orders only 24 of 35 clear pairs of films rightly, and wrongly makes nitride faster than silica in dilute HF, and Ge slower than Si in H₂O₂.", "The etchant's parts start together, and the cost of bringing them together from a dilute bath is left out."], "members": [{"member": "SiH₃–H", "note": "Direct. Its zero leaves out the coming together of HF and H₃O⁺ from a dilute bath, whose free energy is +21 kJ/mol by ωB97M-V at 1 mol/L, from three waters round each.", "ωB97M-V": 96.2, "PBE0-D3(BJ)": 91.7, "r²SCAN-D4": 85.6, "LC-ωPBE-D3(BJ)": 98.2, "CCSD(T)": 104.5, "ωB97M-V in C-PCM": 109.9}, {"member": "SiH₂(SiH₃)–H", "note": "Direct. Its zero leaves out the coming together of HF and H₃O⁺ from a dilute bath, whose free energy is +21 kJ/mol by ωB97M-V at 1 mol/L, from three waters round each.", "ωB97M-V": 99.1, "PBE0-D3(BJ)": 95.5, "r²SCAN-D4": 88.2, "LC-ωPBE-D3(BJ)": 101.3, "CCSD(T)": 108.9, "ωB97M-V in C-PCM": 110.1}, {"member": "SiH(SiH₃)₂–H", "note": "Direct. Its zero leaves out the coming together of HF and H₃O⁺ from a dilute bath, whose free energy is +21 kJ/mol by ωB97M-V at 1 mol/L, from three waters round each.", "ωB97M-V": 101.6, "PBE0-D3(BJ)": 99.1, "r²SCAN-D4": 91.4, "LC-ωPBE-D3(BJ)": 104.8, "CCSD(T)": 112.6, "ωB97M-V in C-PCM": 112.0}, {"member": "Si(SiH₃)₃–H", "note": "Direct. Its zero leaves out the coming together of HF and H₃O⁺ from a dilute bath, whose free energy is +21 kJ/mol by ωB97M-V at 1 mol/L, from three waters round each.", "ωB97M-V": 113.8, "PBE0-D3(BJ)": 113.5, "r²SCAN-D4": 105.1, "LC-ωPBE-D3(BJ)": 117.4, "ωB97M-V in C-PCM": 129.3}], "agreement": {"margin": 4.0, "all methods": {"on_each_member's_sign": {"agree": 4, "disagree": 0}, "on_each_pair's_order": {"agree": 3, "disagree": 0, "too_close_to_tell": 3}}, "PBE0-D3(BJ) against ωB97M-V": {"on_each_member's_sign": {"agree": 4, "disagree": 0}, "on_each_pair's_order": {"agree": 4, "disagree": 0, "too_close_to_tell": 2}, "mean_difference": -2.72, "mean_absolute_difference_as_percent_of_the_mean_size": 2.7, "mean_absolute_difference_in_changes_between_members_as_percent_of_their_mean_size": 24.8}, "r²SCAN-D4 against ωB97M-V": {"on_each_member's_sign": {"agree": 4, "disagree": 0}, "on_each_pair's_order": {"agree": 4, "disagree": 0, "too_close_to_tell": 2}, "mean_difference": -10.1, "mean_absolute_difference_as_percent_of_the_mean_size": 9.8, "mean_absolute_difference_in_changes_between_members_as_percent_of_their_mean_size": 12.7}, "LC-ωPBE-D3(BJ) against ωB97M-V": {"on_each_member's_sign": {"agree": 4, "disagree": 0}, "on_each_pair's_order": {"agree": 4, "disagree": 0, "too_close_to_tell": 2}, "mean_difference": 2.75, "mean_absolute_difference_as_percent_of_the_mean_size": 2.7, "mean_absolute_difference_in_changes_between_members_as_percent_of_their_mean_size": 10.5}, "ωB97M-V in C-PCM against ωB97M-V": {"on_each_member's_sign": {"agree": 4, "disagree": 0}, "on_each_pair's_order": {"agree": 3, "disagree": 0, "too_close_to_tell": 3}, "mean_difference": 12.7, "mean_absolute_difference_as_percent_of_the_mean_size": 12.3, "mean_absolute_difference_in_changes_between_members_as_percent_of_their_mean_size": 32.5}, "CCSD(T) against ωB97M-V": {"on_each_member's_sign": {"agree": 3, "disagree": 0}, "on_each_pair's_order": {"agree": 1, "disagree": 0, "too_close_to_tell": 2}, "mean_difference": 9.7, "mean_absolute_difference_as_percent_of_the_mean_size": 9.8, "mean_absolute_difference_in_changes_between_members_as_percent_of_their_mean_size": null}}}, {"quantity": "the path's highest free energy above the separate reactants at 25 °C, in kJ/mol", "methods_and_checks": ["Each cluster is a free molecule, whose name gives the bond that breaks after a dash, or as atoms 1 and 2 of its SMILES, and one step's rate isn't a film's etch rate. The functionals' values are def2-TZVPD single points by PySCF 2.15.1, in SMD water unless another continuum is named, on B3LYP-D4's structures, which a learned potential proposed, and with B3LYP-D4's vibrations. Any CCSD(T) is Psi4 1.11's DLPNO, with MP2's correction to the basis limit and ωB97M-V's solvation. The separate reactants are the cluster alone, and the etchant with its waters, each at 1 mol/L but for water, which is pure. Every method's barrier is along the path whose top is the lowest found by ωB97M-V, though it may start from a minimum beside that path, and every method's highest free energy is on that same path, which needn't be the lowest by the other methods. These calculations missed their check against measurements. ωB97M-V's barriers are 13 kJ/mol (17%) off on average for molecules in water, and order 49 of 53 clearly different pairs rightly, but its differences are about as far off as the measured ones are large. Against films' etch rates it's 27 kJ/mol (30%) off for Si, Ge and their compounds, and 44 (54%) too low for metals' oxides. It orders only 24 of 35 clear pairs of films rightly, and wrongly makes nitride faster than silica in dilute HF, and Ge slower than Si in H₂O₂.", "The etchant's parts start together, and the cost of bringing them together from a dilute bath is left out."], "members": [{"member": "SiH₃–H", "ωB97M-V": 96.2, "PBE0-D3(BJ)": 91.7, "r²SCAN-D4": 85.6, "LC-ωPBE-D3(BJ)": 98.2, "CCSD(T)": 104.5, "ωB97M-V in C-PCM": 109.9}, {"member": "SiH₂(SiH₃)–H", "ωB97M-V": 99.1, "PBE0-D3(BJ)": 95.5, "r²SCAN-D4": 88.2, "LC-ωPBE-D3(BJ)": 101.3, "CCSD(T)": 108.9, "ωB97M-V in C-PCM": 110.1}, {"member": "SiH(SiH₃)₂–H", "ωB97M-V": 101.6, "PBE0-D3(BJ)": 99.1, "r²SCAN-D4": 91.4, "LC-ωPBE-D3(BJ)": 104.8, "CCSD(T)": 112.6, "ωB97M-V in C-PCM": 112.0}, {"member": "Si(SiH₃)₃–H", "ωB97M-V": 113.8, "PBE0-D3(BJ)": 113.5, "r²SCAN-D4": 105.1, "LC-ωPBE-D3(BJ)": 117.4, "ωB97M-V in C-PCM": 129.3}], "agreement": {"margin": 4.0, "all methods": {"on_each_member's_sign": {"agree": 4, "disagree": 0}, "on_each_pair's_order": {"agree": 3, "disagree": 0, "too_close_to_tell": 3}}, "PBE0-D3(BJ) against ωB97M-V": {"on_each_member's_sign": {"agree": 4, "disagree": 0}, "on_each_pair's_order": {"agree": 4, "disagree": 0, "too_close_to_tell": 2}, "mean_difference": -2.72, "mean_absolute_difference_as_percent_of_the_mean_size": 2.7, "mean_absolute_difference_in_changes_between_members_as_percent_of_their_mean_size": 24.8}, "r²SCAN-D4 against ωB97M-V": {"on_each_member's_sign": {"agree": 4, "disagree": 0}, "on_each_pair's_order": {"agree": 4, "disagree": 0, "too_close_to_tell": 2}, "mean_difference": -10.1, "mean_absolute_difference_as_percent_of_the_mean_size": 9.8, "mean_absolute_difference_in_changes_between_members_as_percent_of_their_mean_size": 12.7}, "LC-ωPBE-D3(BJ) against ωB97M-V": {"on_each_member's_sign": {"agree": 4, "disagree": 0}, "on_each_pair's_order": {"agree": 4, "disagree": 0, "too_close_to_tell": 2}, "mean_difference": 2.75, "mean_absolute_difference_as_percent_of_the_mean_size": 2.7, "mean_absolute_difference_in_changes_between_members_as_percent_of_their_mean_size": 10.5}, "ωB97M-V in C-PCM against ωB97M-V": {"on_each_member's_sign": {"agree": 4, "disagree": 0}, "on_each_pair's_order": {"agree": 3, "disagree": 0, "too_close_to_tell": 3}, "mean_difference": 12.7, "mean_absolute_difference_as_percent_of_the_mean_size": 12.3, "mean_absolute_difference_in_changes_between_members_as_percent_of_their_mean_size": 32.5}, "CCSD(T) against ωB97M-V": {"on_each_member's_sign": {"agree": 3, "disagree": 0}, "on_each_pair's_order": {"agree": 1, "disagree": 0, "too_close_to_tell": 2}, "mean_difference": 9.7, "mean_absolute_difference_as_percent_of_the_mean_size": 9.8, "mean_absolute_difference_in_changes_between_members_as_percent_of_their_mean_size": null}}}]}